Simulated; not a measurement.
{"material": "P6/mmm NbB₂(0001) on P4/nmm SnO(001)", "family": "metals on semiconductors and insulators", "design": {"substrate": "SnO", "film": "NbB2", "fit": 1}, "method": "One abrupt interface between two stoichiometric slabs in vacuum, at 0 K, with the film strained to the substrate. Indices are on the axes of each space group's standard setting. Each crystal was relaxed beforehand in r²SCAN+rVV10 in VASP. The learned potential PET-MAD ranked its faces and endings, and with D3 chose the arrangement, and but for magnetic metals and some other magnets set the film's thinning and inner displacements and each slab's far face, which DFT holds as they are. r²SCAN+rVV10 in our DFT code (PAW, 480 eV, dipole correction) relaxed up to 6 Å on each side of the interface, and the same atoms of each slab alone, for up to three pairs of endings. The values are those of the pair with the highest work of separation less the cost of its two cuts, which is the potential's less what the bare slabs gain in DFT. Band edges are those of the unstrained bulk crystals in HSE06, plus any spin–orbit shift from r²SCAN in VASP, lined up by the atoms' potentials in each slab's middle, and followed to the interface along any field there.", "check_against_measurements": {"summary": "The barriers were compared with published measurements on 249 pairs, whatever face was measured and with a pair's two barriers related by its measured gap, and were 0.45 eV off for electrons and 0.53 for holes (root mean square), with the largest misses on wide gaps. Their differences between two substrates under one metal beat predicting none, though for electrons only narrowly without the gaps of over 5 eV, but those between two metals on one substrate didn't: they were 0.44 eV off against 0.38, though 70% of those measured at 0.2 eV or more had the right sign. The works were compared with those of 62 pairs, mostly from liquid drops on ceramics or glass and then raised by 28% (the median by which the solid metals' calculated surface energies exceed their liquids' measured surface tensions), and were 0.76 J/m² too high on average, most of all on nitrides, SiC and diamond, and their differences were worse than predicting none (1.04 against 0.54 J/m²). The dipole is unchecked. Where two metals' barriers were calculated to differ by 0.65 eV or more, the measured difference was typically a third of that, so a ranking of metals is the calculation's, and may not hold in real contacts. The 25 electron barriers that were calculated at 0.6 eV or less, with 1.5 eV or more for holes, were 0.5 eV too low on average. About a fifth of the library was added after this comparison: most of its magnets, ordered alloys and semimetals, every crystal of over 24 atoms, and those with Pr, Nd or a noble gas. Eleven electron barriers with those metals, seven of them Cr's, were then 0.77 eV off, or 0.43 without Cr on BN, which was 2.2 eV too low. Three more were stopped unfinished.", "properties": {"electron barrier": {"bar": "missed, with an error in a change of substrate of 0.63 eV, against a bar of 0.40 and 1.31 for predicting no change", "least_change_taken_as_resolved": "0.65 eV"}, "hole barrier": {"bar": "missed, with an error in a change of substrate of 0.80 eV, against a bar of 0.40 and 1.71 for predicting no change", "least_change_taken_as_resolved": "0.8 eV"}}, "failed": {"a barrier's change between two metals on one substrate": "an error of 0.44 eV, against a bar of 0.40 and 0.38 for predicting no change", "work of separation": "an error in a change of 1.04 J/m², against a bar of 0.45 and 0.54 for predicting no change"}}, "known_limit": "Against measurements of liquid metals on crystals with a gap, this method's works of separation did worse than predicting no change. They are those of ideal, clean faces, and can be many times the measured ones, above all on diamond, SiC and nitrides.", "warnings": ["Nothing tests how far the two crystals would react in time, or whether this interface could be grown. Other faces, endings or oxygen contents can give very different values."], "caution": "Some of these results are doubtful; see the notes after them.", "substrate": {"formula": "SnO", "space_group": "P4/nmm", "lattice_lengths_A": [3.797, 3.797, 4.771], "face": "(001)", "cells_in_the_ending": 1, "outer_planes_before_relaxing": "Sn, O₂ at 1.2 Å, Sn at 2.3 Å", "on_the_relaxed_bare_face": "each element's outermost atom lies at a depth of 0.0 Å for Sn and 1.2 Å for O", "hse06_gap_eV": 0.24, "r2scan_rvv10_gap_without_spin_orbit_coupling_eV": -0.01, "spin_orbit_coupling_included": true, "bare_ionisation_energy_eV": 4.37, "bare_electron_affinity_eV": 4.13}, "film": {"formula": "NbB2", "space_group": "P6/mmm", "lattice_lengths_A": [3.098, 3.098, 3.32], "face": "(0001)", "cells_in_the_ending": 1, "outer_planes_before_relaxing": "Nb, B₂ at 1.7 Å", "on_the_relaxed_bare_face": "each element's outermost atom lies at a depth of 0.0 Å for Nb and 1.5 Å for B", "note": "The lattice lengths are the unstrained crystal's, and the bare levels the strained film's.", "bare_work_function_eV": 4.57}, "fit": "5 cells of NbB₂(0001) on 3 of SnO(001), with [1-100] along [110], in 43.3 Å² and 120 atoms; the film is strained by +4.0% and +0.1% in the plane and −1.3% along its normal", "values": {"electron_barrier_eV": 0.06, "hole_barrier_eV": 0.18, "work_of_separation_J_per_m2": 1.85, "shortest_distance_across_A": 2.76, "interface_dipole_eV": 0.37}, "standard_errors": {"electron_barrier_eV": 0.2, "hole_barrier_eV": 0.2, "interface_dipole_eV": 0.2}, "definitions": {"electron_barrier_eV": "The substrate's conduction edge less the Fermi level.", "hole_barrier_eV": "The Fermi level less the substrate's valence edge.", "work_of_separation_J_per_m2": "The energy to part the interface into two relaxed slabs, with the film still strained.", "shortest_distance_across_A": "The shortest distance between an atom of the substrate and one of the film.", "interface_dipole_eV": "How far joining raises the film's levels against the substrate's, from where a common vacuum level puts them.", "standard_errors": "Rough allowances for tied endings, a field in a slab, charge in r²SCAN's bands or a semimetal's gap on the k-mesh. They aren't statistical, and leave out the method's own error."}, "search": ["the learned potential PET-MAD, with D3's dispersion, relaxed 32 placings of 2 pairs of endings, and has a work of separation of 1.82 J/m² for this one", "SnO ends, before relaxing and in one cell of its face, in Sn, O₂ at 1.2 Å, Sn at 2.3 Å", "NbB₂ ends, before relaxing and in one cell of its face, in Nb, B₂ at 1.7 Å"], "other_endings": ["in the same DFT with NbB₂ ending in B₂, Nb at 1.7 Å, which ranks 0.91 J/m² behind: electron barrier −0.34 eV, hole barrier 0.58 eV, dipole +2.57 eV and work of separation 0.91 J/m², with a bare work function of 6.37 eV for NbB₂ and B–Sn nearest across (its joined cell's furthest atom, of Sn, moved 0.17 Å; less sure, for charge in r²SCAN's own bands and a negative barrier)"], "bonding": "shortest distance across 2.76 Å (Nb–Sn, the film's atom first); contacts within 1.17 times their covalent radii and 0.7 Å of both atoms' shortest: Nb–Sn 16.2 per nm² at 2.76–3.30 Å", "structure": {"cell_A": [[3.797, 3.797, 0.0], [-7.594, 3.797, 0.0], [0.0, 0.0, 50.4]], "symbols": "Sn O O Sn Sn O O Sn Sn O O Sn Sn O O Sn Sn O O Sn Sn O O Sn Sn O O Sn Sn O O Sn Sn O O Sn Sn O O Sn Sn O O Sn Sn O O Sn Sn O O Sn Sn O O Sn Sn O O Sn B B Nb B B Nb B B Nb B B Nb B B Nb B B Nb B B Nb B B Nb B B Nb B B Nb B B Nb B B Nb B B Nb B B Nb B B Nb B B Nb B B Nb B B Nb B B Nb B B Nb", "substrate_atoms": 60, "positions_from_the_learned_potential_A": [[-3.8, 5.7, 7.5], [-3.8, 3.8, 8.66], [-1.9, 5.7, 8.66], [-1.9, 3.8, 9.82], [-3.8, 5.7, 12.41], [-3.8, 3.8, 13.56], [-1.9, 5.7, 13.56], [-1.9, 3.8, 14.71], [-3.8, 5.7, 17.18], [-3.8, 3.8, 18.33], [-1.9, 5.7, 18.33], [-1.9, 3.8, 19.48], [-3.8, 5.7, 21.95], [-3.8, 3.8, 23.1], [-1.9, 5.7, 23.1], [-1.9, 3.8, 24.25], [-3.79, 5.68, 26.88], [-3.76, 3.81, 28.04], [-1.86, 5.72, 28.01], [-1.79, 3.8, 29.16], [-0.0, 1.9, 7.5], [-0.01, 0.0, 8.66], [1.89, 1.9, 8.66], [-5.7, 3.8, 9.82], [-0.0, 1.9, 12.41], [0.0, 0.0, 13.56], [1.9, 1.9, 13.56], [-5.7, 3.8, 14.71], [-0.0, 1.9, 17.18], [0.0, 0.0, 18.33], [1.9, 1.9, 18.33], [-5.7, 3.8, 19.48], [-0.0, 1.9, 21.95], [0.0, 0.0, 23.1], [1.9, 1.9, 23.1], [-5.7, 3.8, 24.25], [-0.02, 1.83, 26.82], [-3.82, 7.56, 28.02], [-5.73, 5.65, 28.01], [-5.7, 3.79, 29.16], [-3.8, 1.9, 7.5], [-0.01, 3.8, 8.66], [-1.9, 1.9, 8.66], [1.89, 3.8, 9.82], [-3.8, 1.9, 12.41], [-0.0, 3.8, 13.56], [-1.9, 1.9, 13.56], [1.9, 3.8, 14.71], [-3.8, 1.9, 17.18], [-0.0, 3.8, 18.33], [-1.9, 1.9, 18.33], [1.9, 3.8, 19.48], [-3.8, 1.9, 21.95], [-0.0, 3.8, 23.1], [-1.9, 1.9, 23.1], [1.9, 3.8, 24.25], [-3.76, 1.95, 26.82], [0.01, 3.79, 27.88], [-1.89, 1.89, 27.96], [1.8, 3.77, 29.16], [0.48, 2.02, 42.9], [-1.3, 2.52, 42.9], [-0.79, 0.75, 41.29], [0.48, 2.02, 39.64], [-1.3, 2.53, 39.64], [-0.79, 0.76, 38.0], [0.48, 2.03, 36.36], [-1.3, 2.53, 36.36], [-0.79, 0.76, 34.72], [0.48, 2.03, 33.07], [-1.29, 2.53, 33.06], [-0.78, 0.74, 31.59], [-1.8, 4.3, 42.9], [-3.58, 4.8, 42.9], [-3.07, 3.03, 41.29], [-1.8, 4.3, 39.64], [-3.57, 4.8, 39.64], [-3.07, 3.04, 38.0], [-1.8, 4.3, 36.36], [-3.57, 4.8, 36.36], [-3.06, 3.03, 34.71], [-1.8, 4.3, 33.08], [-3.58, 4.81, 33.07], [-3.07, 3.06, 31.58], [1.24, 5.06, 42.9], [-0.54, 5.56, 42.9], [-0.03, 3.79, 41.29], [1.24, 5.06, 39.64], [-0.54, 5.56, 39.64], [-0.03, 3.8, 38.0], [1.24, 5.06, 36.36], [-0.54, 5.56, 36.36], [-0.03, 3.8, 34.71], [1.24, 5.06, 33.06], [-0.54, 5.56, 33.07], [-0.03, 3.79, 31.54], [-4.07, 6.58, 42.9], [1.74, 3.28, 42.9], [-5.34, 5.31, 41.29], [-4.08, 6.58, 39.64], [1.74, 3.29, 39.64], [-5.34, 5.31, 38.0], [-4.08, 6.58, 36.36], [1.74, 3.29, 36.36], [-5.34, 5.32, 34.72], [-4.08, 6.58, 33.07], [1.74, 3.29, 33.08], [-5.36, 5.32, 31.57], [-4.83, 3.54, 42.9], [-6.62, 4.04, 42.9], [-2.31, 6.07, 41.29], [-4.84, 3.54, 39.64], [-6.61, 4.04, 39.64], [-2.31, 6.07, 38.0], [-4.84, 3.54, 36.36], [-6.61, 4.05, 36.36], [-2.3, 6.07, 34.72], [-4.84, 3.55, 33.08], [-6.61, 4.04, 33.08], [-2.29, 6.07, 31.57]], "relaxed_positions_A": [[-3.8, 5.7, 7.5], [-3.8, 3.8, 8.66], [-1.9, 5.7, 8.66], [-1.9, 3.8, 9.82], [-3.8, 5.7, 12.41], [-3.8, 3.8, 13.56], [-1.9, 5.7, 13.56], [-1.9, 3.8, 14.71], [-3.8, 5.7, 17.18], [-3.8, 3.8, 18.33], [-1.9, 5.7, 18.33], [-1.9, 3.8, 19.48], [-3.8, 5.7, 21.95], [-3.8, 3.8, 23.1], [-1.9, 5.7, 23.1], [-1.9, 3.8, 24.25], [-3.7, 5.81, 26.75], [-3.92, 3.78, 27.79], [-2.01, 5.66, 28.18], [-2.05, 3.7, 29.09], [-0.0, 1.9, 7.5], [-0.01, 0.0, 8.66], [1.89, 1.9, 8.66], [-5.7, 3.8, 9.82], [0.0, 1.9, 12.41], [0.0, 0.0, 13.56], [1.9, 1.9, 13.56], [-5.7, 3.8, 14.71], [0.0, 1.9, 17.18], [0.0, 0.0, 18.33], [1.9, 1.9, 18.33], [-5.7, 3.8, 19.48], [0.0, 1.9, 21.95], [0.0, 0.0, 23.1], [1.9, 1.9, 23.1], [-5.7, 3.8, 24.25], [0.05, 2.03, 26.74], [-3.54, 7.78, 27.78], [-5.56, 6.01, 27.77], [-5.66, 3.97, 29.06], [-3.8, 1.9, 7.5], [-0.01, 3.8, 8.66], [-1.9, 1.9, 8.66], [1.89, 3.8, 9.82], [-3.8, 1.9, 12.41], [0.0, 3.8, 13.56], [-1.9, 1.9, 13.56], [1.9, 3.8, 14.71], [-3.8, 1.9, 17.18], [0.0, 3.8, 18.33], [-1.9, 1.9, 18.33], [1.9, 3.8, 19.48], [-3.8, 1.9, 21.95], [0.0, 3.8, 23.1], [-1.9, 1.9, 23.1], [1.9, 3.8, 24.25], [-3.92, 1.83, 26.85], [-0.1, 3.74, 28.17], [-1.97, 1.84, 27.79], [2.0, 3.87, 29.06], [0.49, 1.78, 42.91], [-1.3, 2.28, 42.91], [-0.78, 0.51, 41.31], [0.48, 1.78, 39.65], [-1.29, 2.28, 39.65], [-0.78, 0.52, 38.01], [0.48, 1.78, 36.38], [-1.29, 2.28, 36.38], [-0.79, 0.51, 34.74], [0.48, 1.79, 33.08], [-1.29, 2.28, 33.08], [-0.79, 0.5, 31.59], [-1.79, 4.06, 42.91], [-3.57, 4.56, 42.91], [-3.06, 2.79, 41.31], [-1.8, 4.06, 39.65], [-3.57, 4.56, 39.65], [-3.06, 2.79, 38.01], [-1.79, 4.06, 36.38], [-3.57, 4.56, 36.38], [-3.06, 2.8, 34.74], [-1.79, 4.07, 33.1], [-3.57, 4.56, 33.08], [-3.04, 2.81, 31.58], [1.25, 4.82, 42.91], [-0.54, 5.32, 42.91], [-0.02, 3.55, 41.31], [1.24, 4.82, 39.65], [-0.53, 5.32, 39.65], [-0.02, 3.55, 38.01], [1.24, 4.82, 36.38], [-0.53, 5.32, 36.38], [-0.02, 3.55, 34.76], [1.25, 4.82, 33.08], [-0.53, 5.32, 33.08], [-0.04, 3.56, 31.63], [-4.07, 6.34, 42.91], [1.74, 3.04, 42.91], [-5.34, 5.07, 41.31], [-4.07, 6.34, 39.65], [1.75, 3.04, 39.65], [-5.34, 5.07, 38.01], [-4.07, 6.34, 36.38], [1.75, 3.04, 36.38], [-5.34, 5.07, 34.74], [-4.07, 6.34, 33.08], [1.74, 3.04, 33.09], [-5.36, 5.07, 31.58], [-4.83, 3.3, 42.91], [-6.61, 3.8, 42.91], [-2.3, 5.83, 41.31], [-4.83, 3.3, 39.65], [-6.61, 3.8, 39.65], [-2.3, 5.83, 38.01], [-4.83, 3.3, 36.38], [-6.61, 3.8, 36.38], [-2.3, 5.83, 34.76], [-4.84, 3.31, 33.08], [-6.6, 3.79, 33.08], [-2.29, 5.81, 31.62]], "largest_force_eV_per_A": 0.037}, "notes_on_the_results": {"warnings": ["r²SCAN all but closes SnO's gap, so its edges are less sure.", "The Fermi level has reached r²SCAN's own conduction band, whose carriers hold it back, so the barriers are less sure. The edges are read just behind the relaxed atoms."]}, "run_times": ["structure search with the learned potential PET-MAD and D3 (120 atoms): 171 s on 16 vCPUs (Intel Xeon).", "r²SCAN+rVV10 potentials and edges of a bulk crystal in our DFT code (4 atoms): 7 s on 16 vCPUs (Intel Xeon).", "HSE06 band edges of a bulk crystal in our DFT code (4 atoms): 8 s on 16 vCPUs (AMD EPYC).", "r²SCAN+rVV10 relaxation of a slab in our DFT code, 6 runs (60 to 120 atoms): 42 to 812 s each on 16 vCPUs (AMD EPYC, Intel Xeon).", "r²SCAN+rVV10 single point of a slab in our DFT code, 5 runs (60 to 120 atoms): 33 to 292 s each on 16 vCPUs (AMD EPYC, Intel Xeon)."]}